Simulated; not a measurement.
{"formula": "Ba10N5ClF4", "space_group": "R-3m", "property": "effective masses", "method": {"name": "r²SCAN without spin–orbit coupling or phonons, as the bare bands' conductivity masses, averaged over each edge's carriers at 300 K", "program": "The DFT code and BoltzTraP2 26.3.1", "known_error": "We have no test on bands as narrow as its holes', whose masses depend strongly on the functional, and whose real carriers often hop as small polarons, while in our tests the electrons' masses of 12 semiconductors were 8% off HSE06's."}, "notes": ["A carrier's mass is the harmonic mean over directions.", "The distance to the next band is the least at one k-point, among the states within 0.1 eV of the edge.", "Values are capped at 50 mₑ. A heavier mass is only rough, and the interpolation's noise can make it far too light.", "Coordinates of k are in the reciprocal axes of the conventional cell.", "The remaining notes are on the crystal's structure and ground state.", "The gap in r²SCAN is typically 20 to 30% too narrow, by our tests."], "structure": {"cell": {"a": 4.016, "c": 102.478}, "sites": [["Ba", "6c", 0, 0, 0.0498], ["Ba", "6c", 0, 0, 0.1435], ["Ba", "6c", 0, 0, 0.2543], ["Ba", "6c", 0, 0, 0.348], ["Ba", "6c", 0, 0, 0.4476], ["N", "3a", 0, 0, 0], ["N", "6c", 0, 0, 0.2044], ["N", "6c", 0, 0, 0.3978], ["Cl", "3b", 0, 0, 0.5], ["F", "6c", 0, 0, 0.0967], ["F", "6c", 0, 0, 0.3011]], "relaxed_in": "r²SCAN", "starting_structure": "a guess, made by putting other elements into another crystal's structure, and relaxing or resizing it with learned potentials"}, "values": {"electron_mass_mₑ": 0.8, "electron_masses_by_direction_mₑ": {"in the ab plane": 0.61, "along c": 2.1}, "electron_density_of_states_mass_mₑ": 1.4, "effective_density_of_conduction_states_at_300_K_per_cm3": 4.3e+19, "conduction_bottom_at": "zone-boundary point k = (0, 0.5, 1)", "distance_to_the_next_conduction_band_eV": 0.07, "hole_mass_mₑ": 5.2, "hole_masses_by_direction_mₑ": {"in the ab plane": 3.5, "along c": "over 50"}, "hole_density_of_states_mass_mₑ": 7.6, "effective_density_of_valence_states_at_300_K_per_cm3": 5.2e+20, "valence_top_at": "zone-boundary point k = (0, 0.5, 1)", "distance_to_the_next_valence_band_eV": 0.01}, "ground_state": {"method": "r²SCAN", "program": "dft", "energy_above_hull_meV_per_atom": 1, "magnetic_order": "none"}, "notes_on_the_results": {"notes": ["Holes, whose edge lies at the zone-boundary point k = (0, 0.5, 1): 3.53 mₑ in the ab plane and 88 along c, with a harmonic mean of 5.18. Their density-of-states mass, with all bands and valleys, is 7.55 mₑ. At the edge's own wavevector, the next band lies 0.05 eV lower. Among the states within 0.1 eV of the edge, that vertical distance falls to about 0.01 eV."]}, "run_times": {"this_property": ["r²SCAN single point with band energies (20 atoms, 49 k-points, bands at 14 k-points): 31 s on 4 vCPUs (Intel Xeon).", "r²SCAN single point with band energies, 5 runs (20 atoms, 49 k-points): from 16 s (bands at 81 k-points) to 67 s (bands at 320 k-points) on 16 vCPUs, summing to 2.9 min.", "BoltzTraP2, band interpolation and Boltzmann transport (20 atoms, 18 bands, 284 irreducible k-points): 13 s on 4 vCPUs (AMD EPYC).", "Together these used 49 vCPU-minutes."]}}